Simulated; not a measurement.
{"formula": "Ca3Cr2H12", "space_group": "P-3m1", "property": "orbital make-up of the electronic states", "method": {"name": "r²SCAN, with Löwdin's projections of the states", "program": "our DFT code", "known_error": "In our tests on 61 crystals, our DFT code and VASP agreed within 0.05 eV on a centre and 1 point on a share nine times in ten, but another choice of orbitals often changes a share by 10 to 60% of itself, and typically moves a centre by 0.1 eV, or by 0.3 for an early metal's d and 0.7 for a metal's p."}, "notes": ["Our DFT code projects the states on free atoms' orbitals, made orthogonal by Löwdin's method, and our own script averages over energy, so counts and shares are approximate.", "A shell's centre is the mean energy of the middle 80% of its filled states, over all its element's atoms, and its marks are the means around their 10% and 90% points. Its count includes its share of the bonds, so a formally empty shell has one too.", "Energies are from the valence-band top, and states are counted down to −12 eV, or −17 for Cr 3d. A shell may have gaps between its marks, so its centre is a mean and needn't be a level. Weight in a distant band can pull a mark far out, and the centre too.", "The shares of the highest filled and the lowest empty state are means over any states that are degenerate with them. Those within 0.3 eV can differ, since a flatter band nearby can outweigh that state.", "The rest of the states lies in shells that aren't named, such as most elements' outer s, or in no orbital, as between the atoms. Most metals' empty p shells aren't projected on, so their neighbours' counts and shares take in part of that weight.", "The empty d shell of Ca is projected on for the shares, and not for the counts.", "The d shell of Ca is wide enough to take in part of the neighbours' states, so its weight in the filled states can be too high.", "The remaining notes are on the crystal's structure and ground state.", "r²SCAN can choose the wrong magnetic order, or give one to a crystal that really has none."], "caution": "The crystal's structure or ground state is in some doubt; see the notes after the results.", "structure": {"cell": {"a": 4.93, "c": 8.344}, "sites": [["Ca", "1a", 0, 0, 0], ["Ca", "2d", "1/3", "2/3", 0.3666], ["Cr", "2d", "1/3", "2/3", 0.7523], ["H", "6i", 0.1787, 0.8213, 0.6236], ["H", "6i", 0.5015, 0.4985, 0.8605]], "relaxed_in": "r²SCAN", "starting_structure": "a guess, made by putting other elements into a known structure and scaling its cell"}, "values": {"filled_shells": {"Cr 3d": {"electrons_per_atom": 4.9, "centre_eV": -1.03, "lower_mark_eV": -2.8, "upper_mark_eV": -0.1}, "H 1s": {"electrons_per_atom": 1.4, "centre_eV": -2.2, "lower_mark_eV": -4.4, "upper_mark_eV": -0.9}}, "shares_within_0.3_eV_of_the_valence_band_top_percent": {"Cr 3d": 81, "H 1s": 14, "Ca 3d": 4, "the rest": 1}, "shares_within_0.3_eV_of_the_conduction_band_bottom_percent": {"Cr 3d": 68, "Ca 3d": 21, "H 1s": 2, "the rest": 9}, "shares_of_the_highest_filled_state_percent": {"Cr 3d": 79, "H 1s": 17, "Ca 3d": 3, "the rest": 1}, "shares_of_the_lowest_empty_state_percent": {"Cr 3d": 67, "Ca 3d": 26, "H 1s": 1, "the rest": 6}}, "ground_state": {"method": "r²SCAN", "program": "our DFT code", "energy_above_hull_meV_per_atom": 35, "magnetic_order": "antiferromagnetic"}, "notes_on_the_results": {"notes": ["The remaining notes are on the crystal's structure and ground state.", "Without a U, the gap in r²SCAN of a compound with moments on an open d shell can be several times too narrow."]}, "run_times": {"this_property": ["Our DFT code, r²SCAN single point with density of states, 2 runs (34 atoms, 144 k-points, 1,152-point k-mesh for the density of states, spin-polarised): 2.5 to 2.6 min each on 16 vCPUs (Intel Xeon).", "Of these, the runs added for the analysis of the shells (methods run: r²SCAN) used 40 vCPU-minutes.", "Of these, the runs added for the analysis of the band edges (methods run: r²SCAN) used 41 vCPU-minutes.", "A calculation may also rest on runs that weren't added for it."]}}